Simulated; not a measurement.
{"formula": "YbCm3V4O16", "space_group": "P-4m2", "property": "a calculation that gave no result", "of": {"calculation": "relaxation and ground state"}, "method": {"name": "r²SCAN", "program": "dft"}, "structure": {"cell": {"a": 7.292, "c": 6.425}, "sites": [["Yb", "1a", 0, 0, 0], ["Cm", "1c", 0.5, 0.5, 0.5], ["Cm", "2g", 0, 0.5, 0.2522], ["V", "1b", 0.5, 0.5, 0], ["V", "1d", 0, 0, 0.5], ["V", "2g", 0, 0.5, 0.7549], ["O", "4j", 0.1807, 0, 0.6727], ["O", "4j", 0.3163, 0, 0.0774], ["O", "4k", 0.1814, 0.5, 0.5816], ["O", "4k", 0.3188, 0.5, 0.1711]], "relaxed_in": null, "starting_structure": "a guess, made by putting other elements into another crystal's structure, with its cell estimated from like compounds, by learned potentials and a fit to DFT's volumes"}, "notes_on_the_results": {"notes": ["The electrons settled in another state when the bands were calculated."]}, "run_times": {"relaxation_and_ground_state": ["r²SCAN single point, 17 runs (24 atoms, spin-polarised): from 3.6 min (36 k-points, light settings) to 9.8 min (48 k-points, light settings) on 4 vCPUs (Intel Xeon), summing to 95 min.", "r²SCAN single point, 11 runs (spin-polarised): from 1.9 min (48 atoms, 36 k-points, light settings) to 20 min (48 atoms, 75 k-points) on 16 vCPUs (Intel Xeon), summing to 89 min.", "r²SCAN relaxation, 12 runs (spin-polarised): from 5.2 min (24 atoms, 120 k-points, 2 steps) to 33 min (24 atoms, 120 k-points, 8 steps) on 16 vCPUs, summing to 3.2 h.", "r²SCAN relaxation, 3 runs (spin-polarised): from 16 min (48 atoms, 36 k-points, 8 steps) to 84 min (48 atoms, 75 k-points, 8 steps) on 32 vCPUs (Intel Xeon), summing to 2.2 h.", "r²SCAN single point with band energies, 4 runs (24 atoms, 250 k-points, bands at 150 k-points, spin-polarised): 7.6 to 13 min each on 16 vCPUs (Intel Xeon), summing to 39 min.", "r²SCAN single point with band energies (24 atoms, 250 k-points, bands at 150 k-points, spin-polarised): 8.5 min on 32 vCPUs (Intel Xeon).", "Together these used 166 vCPU-hours."]}}